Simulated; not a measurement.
{"film": "amorphous Ga₂O₃", "defect": "an added H₂ molecule", "series": "H₂ molecules in amorphous Ga₂O₃, from site to site", "method": "Plane-wave PAW DFT in our DFT code, at the one k-point (¼, ¼, ¼) and at the film's own fixed lattice. r²SCAN found the structures, with the middle of a smooth cutoff at 330 eV in the searches and then at 540 eV. HSE06, DD-PBE0 and HISS are single points at those structures, at 510 eV. DD-PBE0 has 1/ε∞ = 0.307 of exact exchange, by the film's calculated ε∞, and HISS is a double range-separated hybrid. An even number of electrons was relaxed without spin, and then tested for a lower magnetic state in r²SCAN, but in the hybrids only at saddles with a narrow gap. \"HSE06, relaxed\" is no single point, but has each structure converged again in HSE06. At each charge DFT relaxed starting structures about the site, and for a full shell that stayed there a learned potential proposed more. The lowest form at the site was taken, which needn't be the lowest in the cell. Where hops were searched, it then settled, step by step, into any lower minimum that it reaches with its electrons kept, either over less than 0.2 eV or, if that minimum is no hop away, by a way no higher than its lowest hop. Values are for the settled form unless they say otherwise. Only intact H₂ was searched, and a split pair may lie lower. Its turning is treated as a harmonic vibration, which is crude in a wide void. A hop moves an O or H by over 1.5 Å to another site, or changes what an H is bonded to. It keeps any trapped electrons at every minimum and saddle on its way, and in r²SCAN has a barrier back of at least 0.15 eV. Its barrier is r²SCAN's highest saddle over the start, with no zero-point energy or correction for images. Where it has several, those within 0.1 eV of that one were tested too, and some lower ones, as where its prefactor is large. Its rate adds the waiting time over any of them that lengthens the wait by a quarter or more in some method. An untested one may still be the slowest. A rate is along that one way, and counts no time in any minimum but the start. A hop's end may fall further. A single hop may be undone, so these aren't the activation energies of diffusion. Climbing-image nudged elastic bands (NEBs) ran towards the likeliest neighbouring minima. A saddle was sought at each hump, and any that converged was relaxed down both sides, until saddles, or NEBs with no hump, joined the two ends, or a few rounds had run. The lowest hops found are given, with each sort of end in turn. Rates are from harmonic transition-state theory with quantum modes and no thermal expansion, times Skodje and Truhlar's tunnelling factor for a parabolic barrier. A prefactor is one saddle's rate divided by exp(−barrier/kT), so it includes the zero-point energy, which the barrier leaves out. Every method's rate has r²SCAN's prefactor, in which any other mode within 15 cm⁻¹ of zero counts as 15. The modes are the whole cell's, at the lower cutoff. Structures and charges are r²SCAN's. In, Ga and Zn count as bonded to O within 2.65, 2.35 and 2.5 Å, and to H within 2.45, 2.2 and 2.25. A bond to O is broken or made if it passes that by 0.15 Å on both sides. Coordinates are in Å from the O, the vacant site, the H or the middle of two H.", "film's_making": "The film is modelled by 8 cubic, periodic and stoichiometric cells of 180 atoms, with no surface and no hydrogen of their own. A learned potential cooled each from a melt, at 10 K/ps from 1,900 to 700 K, at no pressure. r²SCAN relaxed the cells to zero pressure, though a cube keeps a shear stress of about 1 GPa, and aged them: it put a vacancy (neutral, and +2) or a proton at each O, or a hydride beside each metal atom, relaxed, undid that and relaxed again, and kept any form that was over 0.04 eV lower with no O–O or metal–metal bond. A wider search can still find lower ones. A sputtered or ALD film isn't made so, and its structure may differ.", "known_errors": "At 34 sites r²SCAN's search was repeated with twice the effort and another seed. Of their 50 lowest barriers, 37 stayed within 0.05 eV. The rest moved by a median of 24%, and three several-fold, mostly as the defect began in another form. At the full cutoff and with opposite finite differences, 12 hops' r²SCAN prefactors moved by 0.08 of a decade (root mean square; 20%), but the harmonic approximation itself wasn't tested. Converged again in cells eight times as large, in r²SCAN at the lower cutoff, 61 barriers moved by 0.10 eV (root mean square; 12% of their mean), and most where the defect rearranges the film widely. Nine more had saddles whose filled level lay over r²SCAN's conduction edge or within 0.3 eV of it, and at least four of those ionised. Even with their electrons kept at the defect, the nine fell by 25% on average (17% in HSE06 at those structures), and two by over 75%. At the same structures, 31 r²SCAN barriers differed in VASP by 0.05 eV (root mean square; 6%). Against the RPA at the same structures, 36 barriers of defects with H were on average 12% lower in r²SCAN, and 7 to 8% in HSE06 and DD-PBE0, while HISS's scattered by 12%. For 24 of bare vacancies, the root mean square difference was 5% in HSE06 and DD-PBE0, 10% in r²SCAN and 14% in HISS.", "lab_check": "We found no measured barrier or rate that is known to be this defect's, so these values are unchecked. Models of films' anneals and transistors' drift that were built on like calculations have missed their tests against measurements.", "cell": {"atoms": "Ga72 O108", "side_Å": 12.8, "film's_density_g/cm³": 5.26}, "site": "cell 7, site 178, an O that was chosen beside its cell's widest void", "charges": [{"charge": "0", "start": {"hydrogen_is": "H₂", "hydrogen": [{"nearest_O_Å": 2.231, "other_H_Å": 0.743, "Bader_charge_e": 0.0}, {"nearest_O_Å": 2.212, "other_H_Å": 0.743, "Bader_charge_e": -0.02}]}, "search": "33 relaxations at neighbouring places, 34 NEBs and 40 saddles", "hops": [{"hop": "H₂ moves to another place", "saddles_on_the_way": 2, "H_moves_Å": [3.37, 3.98], "film's_change": {"furthest_move": "Ga by 1.33 Å", "move_over_0.5_Å": "1 Ga and 5 O", "bonds_broken": "4 Ga–O", "bonds_made": "4 Ga–O"}, "saddle": {"its_unstable_mode_moves_most": "H", "hydrogen": [{"nearest_O_Å": 1.834, "other_H_Å": 0.749, "Bader_charge_e": 0.07}, {"nearest_O_Å": 1.902, "its_metals": "Ga at 2.07 Å (4 O)", "other_H_Å": 0.749, "Bader_charge_e": -0.05}], "atoms_within_3.5_Å_of_the_moving_H_xyz": "H 0.00 0.00 0.00; H 0.29 0.45 -0.52; O -0.94 -1.60 0.41; Ga 0.11 -1.69 -1.19; O 0.45 2.27 -0.73; O 1.91 -1.37 -1.31; O 2.63 0.84 0.54; O -0.64 -1.07 -2.76; O -2.29 1.99 -0.28; Ga -0.89 3.09 0.22; Ga -0.05 -3.10 1.07; Ga -2.76 -1.84 0.47; O -2.96 -0.20 1.57; Ga 2.19 2.64 -0.17", "imaginary_wavenumber_cm⁻¹": 153}, "end": {"hydrogen_is": "H₂", "hydrogen": [{"nearest_O_Å": 2.21, "other_H_Å": 0.746, "Bader_charge_e": 0.04}, {"nearest_O_Å": 2.303, "other_H_Å": 0.746, "Bader_charge_e": -0.05}]}, "end_over_the_start_eV": {"r²SCAN": 0.74, "HSE06": 0.76, "DD-PBE0": 0.74, "HISS": 0.8, "HSE06, relaxed": 0.74}, "barrier_eV": {"r²SCAN": 1.04, "HSE06": 1.03, "DD-PBE0": 1.03, "HISS": 1.09, "HSE06, relaxed": 1.03}, "barrier's_range_across_methods": {"eV": 0.07, "percent_of_their_mean": 7}, "zero-point_change_eV": 0.04, "rates": {"100 °C": {"prefactor_THz": 2.9, "log10_of_the_rate_per_second": {"r²SCAN": -1.6, "HSE06": -1.5, "DD-PBE0": -1.4, "HISS": -2.3, "HSE06, relaxed": -1.5}, "range_in_decades": 0.9, "H's_rate_over_D's": 1.2}, "250 °C": {"prefactor_THz": 3.7, "log10_of_the_rate_per_second": {"r²SCAN": 2.6, "HSE06": 2.6, "DD-PBE0": 2.7, "HISS": 2.0, "HSE06, relaxed": 2.6}, "range_in_decades": 0.7, "H's_rate_over_D's": 1.3}, "400 °C": {"prefactor_THz": 4.1, "log10_of_the_rate_per_second": {"r²SCAN": 4.8, "HSE06": 4.9, "DD-PBE0": 4.9, "HISS": 4.4, "HSE06, relaxed": 4.9}, "range_in_decades": 0.5, "H's_rate_over_D's": 1.3}}}, {"hop": "H₂ moves to another place", "saddles_on_the_way": 1, "H_moves_Å": [3.84, 3.81], "film's_change": {"furthest_move": "O by 0.41 Å"}, "saddle": {"its_unstable_mode_moves_most": "H", "hydrogen": [{"nearest_O_Å": 2.052, "its_metals": "Ga at 2.14 Å (4 O)", "other_H_Å": 0.741, "Bader_charge_e": -0.03}, {"nearest_O_Å": 2.082, "its_metals": "Ga at 2.18 Å (4 O)", "other_H_Å": 0.741, "Bader_charge_e": 0.03}], "atoms_within_3.5_Å_of_the_moving_H_xyz": "H 0.00 0.00 0.00; H 0.47 0.47 -0.33; O -1.42 -1.36 -0.59; Ga 1.34 0.22 1.65; O -1.46 1.21 -1.07; O 2.02 -0.77 0.31; Ga -1.32 1.80 0.65; O 0.10 1.65 1.83; Ga -1.00 -0.33 -2.24; O 0.88 -0.14 -2.47; O -0.01 -0.68 2.70; Ga 1.70 -1.75 -1.99; Ga -0.83 -3.06 -0.20; O 0.90 -3.11 -0.87; Ga -3.21 -1.13 -0.26; O -2.65 1.17 1.83", "imaginary_wavenumber_cm⁻¹": 192}, "end": {"hydrogen_is": "H₂", "hydrogen": [{"nearest_O_Å": 1.863, "other_H_Å": 0.743, "Bader_charge_e": 0.03}, {"nearest_O_Å": 1.893, "other_H_Å": 0.743, "Bader_charge_e": -0.05}]}, "end_over_the_start_eV": {"r²SCAN": 0.83, "HSE06": 0.77, "DD-PBE0": 0.72, "HISS": 0.64, "HSE06, relaxed": 0.77}, "barrier_eV": {"r²SCAN": 1.16, "HSE06": 1.15, "DD-PBE0": 1.16, "HISS": 1.23, "HSE06, relaxed": 1.15}, "barrier's_range_across_methods": {"eV": 0.07, "percent_of_their_mean": 6}, "zero-point_change_eV": 0.06, "rates": {"100 °C": {"prefactor_THz": 0.37, "log10_of_the_rate_per_second": {"r²SCAN": -4.2, "HSE06": -4.0, "DD-PBE0": -4.1, "HISS": -5.0, "HSE06, relaxed": -4.0}, "range_in_decades": 1.0, "H's_rate_over_D's": 0.8}, "250 °C": {"prefactor_THz": 0.53, "log10_of_the_rate_per_second": {"r²SCAN": 0.5, "HSE06": 0.6, "DD-PBE0": 0.5, "HISS": -0.1, "HSE06, relaxed": 0.6}, "range_in_decades": 0.7, "H's_rate_over_D's": 1.0}, "400 °C": {"prefactor_THz": 0.62, "log10_of_the_rate_per_second": {"r²SCAN": 3.1, "HSE06": 3.2, "DD-PBE0": 3.1, "HISS": 2.6, "HSE06, relaxed": 3.2}, "range_in_decades": 0.6, "H's_rate_over_D's": 1.1}}}, {"hop": "from H₂ to one H on metal and a hydroxyl", "saddles_on_the_way": 1, "H_moves_Å": [1.23, 2.37], "film's_change": {"furthest_move": "O by 1.18 Å", "move_over_0.5_Å": "4 O", "bonds_broken": "3 Ga–O", "bonds_made": "3 Ga–O"}, "saddle": {"its_unstable_mode_moves_most": "H", "hydrogen": [{"nearest_O_Å": 1.061, "next_O_Å": 2.54, "between_those_O_Å": 2.87, "nearest_O's_metals": "Ga at 1.84 Å (4 O), Ga at 1.94 Å (4 O)", "other_H_Å": 1.214, "Bader_charge_e": 0.54}, {"nearest_O_Å": 2.213, "its_metals": "Ga at 1.73 Å (4 O)", "other_H_Å": 1.214, "Bader_charge_e": -0.49}], "atoms_within_3.5_Å_of_the_moving_H_xyz": "H 0.00 0.00 0.00; O -0.39 -0.78 0.60; H 0.89 0.56 -0.61; Ga 1.35 -1.63 0.50; Ga -0.98 -0.02 2.17; O -1.34 -0.53 -2.10; Ga 2.42 1.16 -0.06; O 1.18 -2.01 -1.35; O 2.62 -0.46 1.02; Ga -0.59 -2.18 -1.75; O 1.46 2.19 1.28; Ga -0.26 0.68 -3.17; O 0.41 0.30 3.25; O -2.22 1.34 2.23", "imaginary_wavenumber_cm⁻¹": 72}, "end": {"hydrogen_is": "one H on metal and a hydroxyl", "hydrogen": [{"nearest_O_Å": 0.977, "next_O_Å": 1.91, "between_those_O_Å": 2.69, "nearest_O's_metals": "Ga at 1.82 Å (4 O), Ga at 1.99 Å (4 O)", "other_H_Å": 2.201, "Bader_charge_e": 0.63}, {"nearest_O_Å": 2.386, "its_metals": "Ga at 1.69 Å (4 O), Ga at 1.78 Å (5 O)", "other_H_Å": 2.201, "Bader_charge_e": -0.49}]}, "end_over_the_start_eV": {"r²SCAN": 0.72, "HSE06": 0.71, "DD-PBE0": 0.75, "HISS": 0.92, "HSE06, relaxed": 0.7}, "barrier_eV": {"r²SCAN": 1.2, "HSE06": 1.18, "DD-PBE0": 1.18, "HISS": 1.26, "HSE06, relaxed": 1.16}, "barrier's_range_across_methods": {"eV": 0.09, "percent_of_their_mean": 8}, "zero-point_change_eV": 0.03, "rates": {"100 °C": {"prefactor_THz": 3.9, "log10_of_the_rate_per_second": {"r²SCAN": -3.6, "HSE06": -3.3, "DD-PBE0": -3.3, "HISS": -4.4, "HSE06, relaxed": -3.1}, "range_in_decades": 1.3, "H's_rate_over_D's": 1.2}, "250 °C": {"prefactor_THz": 3.7, "log10_of_the_rate_per_second": {"r²SCAN": 1.0, "HSE06": 1.2, "DD-PBE0": 1.2, "HISS": 0.4, "HSE06, relaxed": 1.4}, "range_in_decades": 0.9, "H's_rate_over_D's": 1.3}, "400 °C": {"prefactor_THz": 3.3, "log10_of_the_rate_per_second": {"r²SCAN": 3.5, "HSE06": 3.7, "DD-PBE0": 3.7, "HISS": 3.1, "HSE06, relaxed": 3.8}, "range_in_decades": 0.7, "H's_rate_over_D's": 1.4}}}]}], "note_on_the_runs": "A run of rough relaxations has up to four, with the time of all and the steps of the longest.", "run_times": ["rough r²SCAN relaxations of a search, in our DFT code, 9 runs (182 atoms): 86 to 624 s each on 8 vCPUs (AMD EPYC).", "rough r²SCAN bands, with their saddles and descents, in our DFT code, 34 runs (182 atoms): 357 to 3,098 s each on 8 vCPUs (AMD EPYC).", "r²SCAN saddle search and single point, in our DFT code, 3 runs (182 atoms): 277 to 982 s each on 8 vCPUs (AMD EPYC).", "single points in HSE06, DD-PBE0, HISS, with the search for lower states, in our DFT code, 6 runs (182 atoms): 37 to 53 s each on one H200.", "HSE06 saddle search and single point, in our DFT code, 3 runs (182 atoms): 28 to 50 s each on one H200.", "r²SCAN relaxation and single point, in our DFT code, 3 runs (182 atoms): 222 to 354 s each on 8 vCPUs (AMD EPYC).", "HSE06 relaxation and single point, in our DFT code, 3 runs (182 atoms): 19 to 28 s each on one H200.", "the whole cell's rough r²SCAN force constants, by finite differences, in our DFT code, 4 runs (182 atoms): 190 to 224 s each on one H200."]}